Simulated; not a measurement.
{"series": "Adsorption of the fluoromethanes on 4H-SiC(0001), with one H on each top Si atom", "what_changes": "the number of F", "about": "These values are gathered from the members' own records, and the series may have further members that aren't given here. A pair of members is compared in the methods that have both. The methods disagree on it if two put it in opposite orders, each by more than any stated margin, and it's otherwise too close to tell if one is within that margin. Signs are counted likewise. A percentage is null where the mean size is within the margin. Agreement between methods doesn't show that they're right.", "quantities": [{"quantity": "adsorption energy, in eV", "methods_and_checks": ["Plane-wave PAW DFT, with one adsorbate in a periodic slab's cell. A learned potential proposed the poses, r²SCAN+rVV10 relaxed the best, and the other functionals took its lowest structure, which they relaxed again on metals and left as it was elsewhere, so another form may be lower in them. Each value is for the lowest structure found in which the adsorbate stays whole, counted from the clean slab and the free adsorbate, and is negative for binding. A member that reacted in every start, or in effect in its lowest structure, is missing. Reactions weren't searched for and no barrier was calculated, so a member with no remark on a lower product may be only metastable too. Members can also differ in their cell, as each one's coverage shows, and unlike surfaces in their slab's thickness and in how fully they're ended."], "members": [{"member": "CH4", "note": "1.0 per nm²; no bond to the surface; its class is unchecked against measurements", "r²SCAN+rVV10": -0.09, "rev-vdW-DF2": -0.09, "RPBE-D3": -0.11, "HSE06-D3": -0.13, "ωB97M-V": -0.11}, {"member": "CHF3", "note": "1.0 per nm²; no bond to the surface; its class is unchecked against measurements", "r²SCAN+rVV10": -0.14, "rev-vdW-DF2": -0.12, "RPBE-D3": -0.13, "HSE06-D3": -0.15, "ωB97M-V": -0.16}, {"member": "CF4", "note": "1.0 per nm²; no bond to the surface; its class is unchecked against measurements", "r²SCAN+rVV10": -0.14, "rev-vdW-DF2": -0.12, "RPBE-D3": -0.1, "HSE06-D3": -0.13, "ωB97M-V": -0.16}], "agreement": {"margin": 0.05, "all methods": {"on_each_member's_sign": {"agree": 3, "disagree": 0}, "on_each_pair's_order": {"agree": 0, "disagree": 0, "too_close_to_tell": 3}}, "rev-vdW-DF2 against r²SCAN+rVV10": {"on_each_member's_sign": {"agree": 3, "disagree": 0}, "on_each_pair's_order": {"agree": 0, "disagree": 0, "too_close_to_tell": 3}, "mean_difference": 0.0133, "mean_absolute_difference_as_percent_of_the_mean_size": 10.8, "mean_absolute_difference_in_changes_between_members_as_percent_of_their_mean_size": null}, "RPBE-D3 against r²SCAN+rVV10": {"on_each_member's_sign": {"agree": 3, "disagree": 0}, "on_each_pair's_order": {"agree": 0, "disagree": 0, "too_close_to_tell": 3}, "mean_difference": 0.01, "mean_absolute_difference_as_percent_of_the_mean_size": 18.9, "mean_absolute_difference_in_changes_between_members_as_percent_of_their_mean_size": null}, "HSE06-D3 against r²SCAN+rVV10": {"on_each_member's_sign": {"agree": 3, "disagree": 0}, "on_each_pair's_order": {"agree": 0, "disagree": 0, "too_close_to_tell": 3}, "mean_difference": -0.0133, "mean_absolute_difference_as_percent_of_the_mean_size": 16.2, "mean_absolute_difference_in_changes_between_members_as_percent_of_their_mean_size": null}, "ωB97M-V against r²SCAN+rVV10": {"on_each_member's_sign": {"agree": 3, "disagree": 0}, "on_each_pair's_order": {"agree": 0, "disagree": 0, "too_close_to_tell": 3}, "mean_difference": -0.02, "mean_absolute_difference_as_percent_of_the_mean_size": 16.2, "mean_absolute_difference_in_changes_between_members_as_percent_of_their_mean_size": null}}}]}